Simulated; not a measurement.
{"formula": "Ta3RhBe8", "space_group": "P3m1", "property": "Bader charges", "method": {"name": "r²SCAN, with Bader's analysis of the density", "program": "our DFT code", "known_error": "In our tests on over 100 crystals, our DFT code's and VASP's mean charges of an element differed by 0.01 e in the median, and by about 0.3 e at most, in perchlorates, where our DFT code's match a calculation with all the electrons."}, "notes": ["Sites are numbered by element in the order of the structure's list, and are given only where an element's atoms differ by 0.05 e or more.", "A Bader charge is not an oxidation state: in a salt it's usually smaller, and in an alloy it also counts how the atoms share the space.", "Our own script averages the atoms' charges, and gives any maximum of the density on a bond between two like atoms of a non-metal or metalloid to those atoms.", "Electrons between the atoms, as in an electride, count as an atom's unless the density has a maximum there.", "The values leave out spin–orbit coupling."], "values": {"mean_charges_e": {"Ta": 0.16, "Rh": -1.97, "Be": 0.19}, "charges_of_unlike_sites_e": {"Ta1": 0.26, "Ta2": 0.11, "Ta3": 0.11, "Be1": 0.43, "Be2": -0.05, "Be3": 0.25, "Be4": 0.12}, "mean_basin_volumes_Å3": {"Ta": 16.8, "Rh": 21.4, "Be": 7.3}}, "structure": {"cell": {"a": 4.516, "c": 7.402}, "sites": [["Ta", "1a", 0, 0, 0], ["Ta", "1a", 0, 0, 0.3743], ["Ta", "1b", "1/3", "2/3", 0.5135], ["Rh", "1b", "1/3", "2/3", 0.8752], ["Be", "1c", "2/3", "1/3", 0.4495], ["Be", "1c", "2/3", "1/3", 0.9416], ["Be", "3d", 0.498, 0.502, 0.1919], ["Be", "3d", 0.8364, 0.1636, 0.6923]], "relaxed_in": "r²SCAN", "starting_structure": "a guess, made by putting other elements into another crystal's structure, and relaxing or resizing it with learned potentials"}, "ground_state": {"method": "r²SCAN", "program": "our DFT code", "energy_above_hull_meV_per_atom": 0, "magnetic_order": "none"}, "run_times": {"this_property": ["Our DFT code, r²SCAN single point with Bader charges (12 atoms, 847 k-points): 2.5 min on 4 vCPUs (Intel Xeon)."]}}